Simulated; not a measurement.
{"formula": "Rb4Co2S5", "space_group": "P-1", "property": "magnetic ground state among collinear orders", "method": {"name": "r²SCAN+rVV10", "program": "dft", "known_error": "On insulators without a U in our tests, it told rightly whether a magnet has a net moment or is an antiferromagnet in 124 of 135, missed measured ordered moments by 0.4 μB on average, and gave an order to 9 of 22 that really have none. Its competing phases and elements may have used any of our builds. Put on one zero, their energies agreed within 0.13 meV per atom in nine of ten, but about one magnetic run in fifty ended in another state."}, "notes": ["The moments are spins alone, and a site's is that within a sphere whose radius is about 0.4 of its atom's shortest bond.", "A label such as Co1 counts that element's sites, in the structure's order.", "r²SCAN's large moments can open a gap in a chalcogenide or pnictide of Fe, Co or Ni that is really a metal, as FeSe is, though a real gap may also be over twice as wide."], "caution": "Some of these results are doubtful; see the notes after them.", "values": {"magnetic_order": "antiferromagnetic", "kind_of_order_is_decided_in_this_method": true, "net_moment_μB_per_formula_unit": 0.0, "site_moments_μB": {"Co1": [2.18, -2.18], "Co2": [2.4, -2.4], "S2": [0.21, -0.21], "S5": [0.2, -0.2]}, "list_of_orders": [{"order": "the ground state's order (spins opposed in all of the Co1–Co1 pairs at 2.76 Å, all of the Co1–Co2 pairs at 2.95 Å, all of the Co2–Co2 pairs at 6.58 Å and all at 6.72 Å)", "energy_meV_per_magnetic_atom": -75}, {"order": "spins opposed in all of the Co1–Co1 pairs at 2.76 Å, all of the Co1–Co2 pairs at 2.95 Å, none of the Co2–Co2 pairs at 6.58 Å and all at 6.72 Å", "energy_meV_per_magnetic_atom": -69}, {"order": "spins opposed in all of the Co1–Co1 pairs at 2.76 Å, all of the Co1–Co2 pairs at 2.95 Å, none of the Co2–Co2 pairs at 6.58 Å and none at 6.72 Å", "energy_meV_per_magnetic_atom": -66}, {"order": "parallel spins", "energy_meV_per_magnetic_atom": 0}]}, "structure": {"cell": {"a": 7.184, "b": 8.51, "c": 10.276, "alpha": 77.14, "beta": 85.94, "gamma": 80.77}, "sites": [["Rb", "2i", 0.043, 0.1175, 0.2441], ["Rb", "2i", 0.2168, 0.5727, 0.3682], ["Rb", "2i", 0.4111, 0.7888, 0.9928], ["Rb", "2i", 0.4179, 0.8269, 0.5873], ["Co", "2i", 0.0899, 0.4182, 0.9058], ["Co", "2i", 0.2716, 0.227, 0.7116], ["S", "2i", 0.0935, 0.1621, 0.9], ["S", "2i", 0.1418, 0.1921, 0.5377], ["S", "2i", 0.2058, 0.4536, 0.0892], ["S", "2i", 0.2625, 0.4937, 0.7198], ["S", "2i", 0.4475, 0.9096, 0.2617]], "relaxed_in": "r²SCAN+rVV10", "starting_structure": "a guess, made by putting other elements into another crystal's structure, and relaxing or resizing it with learned potentials"}, "ground_state": {"method": "r²SCAN+rVV10", "program": "dft", "energy_above_hull_meV_per_atom": 12}, "notes_on_the_results": {"notes": ["By their coarse meshes of k-points, the list's energies can be several meV off.", "Spins are opposed in all of the Co1–Co1 pairs at 2.76 Å and in all of the Co1–Co2 pairs at 2.95 Å. The spins form alternating (−1 1 1) layers, 2.0 to 2.7 Å apart.", "This is the lowest state found from 43 collinear starts. The list's distances and energies, per Co, are from rougher runs with fewer k-points, on one structure close to the final one. With the two compared states relaxed and with the full k-points, this state lies 45 meV per Co below parallel spins. The list leaves out further states, from −53 up."]}}